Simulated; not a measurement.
{"series": "Thermal ALD from Mo((CH3)3CN)2(N(CH3)2)2 and SiH3Cl", "what_changes": "the film or its face", "about": "These values are gathered from the members' own records, and the series may have further members that aren't given here. A pair of members is compared in the methods that have both. The methods disagree on it if two put it in opposite orders, each by more than any stated margin, and it's otherwise too close to tell if one is within that margin. Signs are counted likewise. A percentage is null where the mean size is within the margin. Agreement between methods doesn't show that they're right.", "quantities": [{"quantity": "the lowest temperature at which the precursor by itself goes on depositing its metal, or a carbide, nitride, oxide or phosphide of it, in K", "methods_and_checks": ["Our own mean-field simulations of thermal ALD on one face of the film, every 25 °C from 50 to 650 °C, with rate constants from plane-wave DFT: rev-vdW-DF2's structures and vibrations, and each functional's single points. Doses are 10 Pa of the precursor for 2 s and 100 Pa of each co-reactant for 10 s. optB88-vdW is close kin to rev-vdW-DF2, and RPBE has no dispersion, which can give a molecule a false barrier to landing. The model has only the film's own surface and buries free carbon only where a quantity says so, so it can miss the decomposition that ends a real window. It assumes that by-products never return, so that an uphill cycle can run, that a dose of Si or B limits itself, and that just one layer of a compound film can react in a cycle, and mixes freely. It also assumes that H and a co-reactant's own species don't crowd the precursor's, though in DFT's layers they do. Many windows rest on that, so a note gives rev-vdW-DF2's value with shared crowding where it differs. Each cycle has its own list of steps, whose choice can change a carbon-bearing precursor's growth hundreds of times, and decide whether there is any. A full layer can jam, since a step's products need their whole size in it, which can give a false lack of growth. Growth can be very sensitive to those sizes: making one residue 7% smaller cut one cycle's a hundredfold, and giving fragments that differ only in H their own sizes, in place of one, moved some onsets by over 200 K, in several functionals alike. Growth counts as the film's where it's near its composition, the precursor doesn't go on depositing with its residues, and no one foreign solid stays favoured, with over one atom a nm² of its foreign elements on the face, through all the doses (in unlimited growth, the precursor's) of the last cycle, or of most of the last ones where they swing. One usually is after some dose, so a real film may be impure. Growth doesn't count as self-limited where a longer dose of the precursor, or of a co-reactant with Al or Zn, was found to raise the deposit steeply, to several layers. All four functionals put every checked deposition from a halide, a carbonyl or RuO4 too far uphill, by about half of its enthalpy's mean size, so a lack of growth, or etching, may be false even where they agree. This model missed our pass mark against published processes (70% of each outcome right, and temperatures within 50 K, better than guessing their median and 75% in order). So did an earlier version, whose cases guided its changes. It ran at its own doses, on flat faces, and is fitted to no case, but wasn't built blind to any. Growth counted, self-limited or not, at any temperature that the paper tried, unless one foreign solid stayed favoured. The figures are rev-vdW-DF2's. Its new cases are too few for a pass. Of 6 processes that grew the metal, it grew it in 3, but all of those are just old cases with one more dose. In 6 that grew an oxide or a nitride, it grew no metal, but nothing else either. For 7 precursors, its temperatures of decomposition were a mean 219 K from the published ones (42% of the absolute temperature; +162 K with its sign), or 120 K (23%; +40 K) if their carbon can become graphite, against 85 K for guessing their median. Many of the published ones are only upper bounds, and one is disputed. On the old cases, which are no test of the changes, it grew the metal in 19 of the 24 that did (RPBE in 4, and rev-vdW-DF2 in 2 if every adsorbate crowds every other), and wrongly in 3 of the 11 that didn't. It was off by 78 K (16%; +58 K) in 18 lowest reported temperatures of growth, against 47 K for guessing, and by 267 K (50%; +255 K) in 8 of decomposition, or 126 K (24%; +37 K) with graphite, against 86 K. Temperatures outside 50 to 650 °C count as those ends, and without graphite 9 of the 15 precursors didn't decompose below 650 °C. Most of the processes that grew the metal burn the ligands of Ru, Rh or Ir, and none confirms the model's growth from a chloride, or of a silicide or an aluminide. The model also missed our pass mark on published processes for Co, Cu, Ni, Pt, W and four nitrides, with no silicide or aluminide among them. They were listed beforehand, but the model was then changed after runs on closely related cycles, and a few weren't calculated. In rev-vdW-DF2 it grew the metal in 13 of 15 that did (7 if every adsorbate crowds every other, and 4 in RPBE), though two of those were only a Cu precursor's own decomposition. The count stayed at 13 until more of nitrogen's steps were added, which made it 14, but that came after these results had been seen, so the gain is no test. It grew the metal in just 2 of 12 more that had been set aside as poorer tests. It grew a conducting nitride in 2 of 10 that did, and only from 450 °C. Of 28 that gave an oxide, another nitride or nothing, it wrongly grew the conductor in 11 (4 with that crowding), and nothing in 14. With O₂ or O₃ as the only co-reactant, all 12 processes of Co, Cu, Ni and W really gave oxides, but it gave the metal in 7. It was off by a mean 122 K (23% of the absolute temperature; +89 K with its sign) in 11 lowest reported temperatures of growth, most of all on the nitrides, against 79 K for guessing their median. In 11 temperatures of decomposition, many only bounds and none on Cu or Ni, it was off by 264 K (51%; +264 K), or 135 K (26%; +84 K) with graphite, against 66 K. Those figures count as 650 °C the 2 that didn't grow below that, and the 7 that didn't decompose (1 with graphite)."], "members": [{"member": "Mo₃Si(110)", "note": "No temperature can be given in RPBE. With shared crowding, 523 K. Any metal from the precursor by itself grows at this compound face's rates, though it would soon cover the face, so such growth may be false. The precursor's carbon has no sink in the model's main runs, so any that stays shuts the face, and limits the growth by assumption. A lack of deposition by the precursor alone, or a window's upper end, is therefore no sign that it's stable. In the other limit, if its carbon can also become graphite with no barrier, which may be too easy, the precursor alone first goes on depositing at 250 °C in rev-vdW-DF2. Only bare C atoms and chains become graphite, so any other fragments can jam the face, and delay that by over 100 K. Near or below the simulated amounts of N*, DFT's layers rebuild the face or react, so their saturation is unsure, and a real face may go on reacting.", "rev-vdW-DF2": 548.0, "optB88-vdW": 573.0}, {"member": "Mo₅Si₃(110)", "note": "No temperature can be given in RPBE. Any metal from the precursor by itself grows at this compound face's rates, though it would soon cover the face, so such growth may be false. The precursor's carbon has no sink in the model's main runs, so any that stays shuts the face, and limits the growth by assumption. A lack of deposition by the precursor alone, or a window's upper end, is therefore no sign that it's stable. In the other limit, if its carbon can also become graphite with no barrier, which may be too easy, the precursor alone first goes on depositing at 475 °C in rev-vdW-DF2. Only bare C atoms and chains become graphite, so any other fragments can jam the face, and delay that by over 100 K. Near or below the simulated amounts of N*, DFT's layers rebuild the face or react, so their saturation is unsure, and a real face may go on reacting.", "rev-vdW-DF2": 748.0, "optB88-vdW": 798.0}, {"member": "hexagonal MoSi₂(10-11)", "note": "No temperature can be given in RPBE. Any metal from the precursor by itself grows at this compound face's rates, though it would soon cover the face, so such growth may be false. The precursor's carbon has no sink in the model's main runs, so any that stays shuts the face, and limits the growth by assumption. A lack of deposition by the precursor alone, or a window's upper end, is therefore no sign that it's stable. In the other limit, if its carbon can also become graphite with no barrier, which may be too easy, the precursor alone first goes on depositing at 550 °C in rev-vdW-DF2. Only bare C atoms and chains become graphite, so any other fragments can jam the face, and delay that by over 100 K. Near or below the simulated amounts of N*, DFT's layers rebuild the face or react, so their saturation is unsure, and a real face may go on reacting.", "r²SCAN+rVV10": 923.0}, {"member": "tetragonal MoSi₂(110)", "note": "No temperature can be given in rev-vdW-DF2, r²SCAN+rVV10 and RPBE. With shared crowding, 923 K. Any metal from the precursor by itself grows at this compound face's rates, though it would soon cover the face, so such growth may be false. The precursor's carbon has no sink in the model's main runs, so any that stays shuts the face, and limits the growth by assumption. A lack of deposition by the precursor alone, or a window's upper end, is therefore no sign that it's stable. In the other limit, if its carbon can also become graphite with no barrier, which may be too easy, the precursor alone first goes on depositing at 400 °C in rev-vdW-DF2. Only bare C atoms and chains become graphite, so any other fragments can jam the face, and delay that by over 100 K. Near or below the simulated amounts of N*, DFT's layers rebuild the face or react, so their saturation is unsure, and a real face may go on reacting.", "optB88-vdW": 898.0}, {"member": "tetragonal MoSi₂(112)", "note": "No temperature can be given in RPBE. With shared crowding, 573 K. Any metal from the precursor by itself grows at this compound face's rates, though it would soon cover the face, so such growth may be false. The precursor's carbon has no sink in the model's main runs, so any that stays shuts the face, and limits the growth by assumption. A lack of deposition by the precursor alone, or a window's upper end, is therefore no sign that it's stable. In the other limit, if its carbon can also become graphite with no barrier, which may be too easy, the precursor alone first goes on depositing at 500 °C in rev-vdW-DF2. Only bare C atoms and chains become graphite, so any other fragments can jam the face, and delay that by over 100 K. Near or below the simulated amounts of N*, DFT's layers rebuild the face or react, so their saturation is unsure, and a real face may go on reacting.", "rev-vdW-DF2": 773.0, "r²SCAN+rVV10": 523.0, "optB88-vdW": 798.0}]}, {"quantity": "the lowest temperature at which one dose of the precursor by itself leaves a C atom a nm² in broken ligands, in K", "methods_and_checks": ["Our own mean-field simulations of thermal ALD on one face of the film, every 25 °C from 50 to 650 °C, with rate constants from plane-wave DFT: rev-vdW-DF2's structures and vibrations, and each functional's single points. Doses are 10 Pa of the precursor for 2 s and 100 Pa of each co-reactant for 10 s. optB88-vdW is close kin to rev-vdW-DF2, and RPBE has no dispersion, which can give a molecule a false barrier to landing. The model has only the film's own surface and buries free carbon only where a quantity says so, so it can miss the decomposition that ends a real window. It assumes that by-products never return, so that an uphill cycle can run, that a dose of Si or B limits itself, and that just one layer of a compound film can react in a cycle, and mixes freely. It also assumes that H and a co-reactant's own species don't crowd the precursor's, though in DFT's layers they do. Many windows rest on that, so a note gives rev-vdW-DF2's value with shared crowding where it differs. Each cycle has its own list of steps, whose choice can change a carbon-bearing precursor's growth hundreds of times, and decide whether there is any. A full layer can jam, since a step's products need their whole size in it, which can give a false lack of growth. Growth can be very sensitive to those sizes: making one residue 7% smaller cut one cycle's a hundredfold, and giving fragments that differ only in H their own sizes, in place of one, moved some onsets by over 200 K, in several functionals alike. Growth counts as the film's where it's near its composition, the precursor doesn't go on depositing with its residues, and no one foreign solid stays favoured, with over one atom a nm² of its foreign elements on the face, through all the doses (in unlimited growth, the precursor's) of the last cycle, or of most of the last ones where they swing. One usually is after some dose, so a real film may be impure. Growth doesn't count as self-limited where a longer dose of the precursor, or of a co-reactant with Al or Zn, was found to raise the deposit steeply, to several layers. All four functionals put every checked deposition from a halide, a carbonyl or RuO4 too far uphill, by about half of its enthalpy's mean size, so a lack of growth, or etching, may be false even where they agree. This model missed our pass mark against published processes (70% of each outcome right, and temperatures within 50 K, better than guessing their median and 75% in order). So did an earlier version, whose cases guided its changes. It ran at its own doses, on flat faces, and is fitted to no case, but wasn't built blind to any. Growth counted, self-limited or not, at any temperature that the paper tried, unless one foreign solid stayed favoured. The figures are rev-vdW-DF2's. Its new cases are too few for a pass. Of 6 processes that grew the metal, it grew it in 3, but all of those are just old cases with one more dose. In 6 that grew an oxide or a nitride, it grew no metal, but nothing else either. For 7 precursors, its temperatures of decomposition were a mean 219 K from the published ones (42% of the absolute temperature; +162 K with its sign), or 120 K (23%; +40 K) if their carbon can become graphite, against 85 K for guessing their median. Many of the published ones are only upper bounds, and one is disputed. On the old cases, which are no test of the changes, it grew the metal in 19 of the 24 that did (RPBE in 4, and rev-vdW-DF2 in 2 if every adsorbate crowds every other), and wrongly in 3 of the 11 that didn't. It was off by 78 K (16%; +58 K) in 18 lowest reported temperatures of growth, against 47 K for guessing, and by 267 K (50%; +255 K) in 8 of decomposition, or 126 K (24%; +37 K) with graphite, against 86 K. Temperatures outside 50 to 650 °C count as those ends, and without graphite 9 of the 15 precursors didn't decompose below 650 °C. Most of the processes that grew the metal burn the ligands of Ru, Rh or Ir, and none confirms the model's growth from a chloride, or of a silicide or an aluminide. The model also missed our pass mark on published processes for Co, Cu, Ni, Pt, W and four nitrides, with no silicide or aluminide among them. They were listed beforehand, but the model was then changed after runs on closely related cycles, and a few weren't calculated. In rev-vdW-DF2 it grew the metal in 13 of 15 that did (7 if every adsorbate crowds every other, and 4 in RPBE), though two of those were only a Cu precursor's own decomposition. The count stayed at 13 until more of nitrogen's steps were added, which made it 14, but that came after these results had been seen, so the gain is no test. It grew the metal in just 2 of 12 more that had been set aside as poorer tests. It grew a conducting nitride in 2 of 10 that did, and only from 450 °C. Of 28 that gave an oxide, another nitride or nothing, it wrongly grew the conductor in 11 (4 with that crowding), and nothing in 14. With O₂ or O₃ as the only co-reactant, all 12 processes of Co, Cu, Ni and W really gave oxides, but it gave the metal in 7. It was off by a mean 122 K (23% of the absolute temperature; +89 K with its sign) in 11 lowest reported temperatures of growth, most of all on the nitrides, against 79 K for guessing their median. In 11 temperatures of decomposition, many only bounds and none on Cu or Ni, it was off by 264 K (51%; +264 K), or 135 K (26%; +84 K) with graphite, against 66 K. Those figures count as 650 °C the 2 that didn't grow below that, and the 7 that didn't decompose (1 with graphite)."], "members": [{"member": "Mo₃Si(110)", "note": "None up to 923 K in RPBE. Perhaps lower in rev-vdW-DF2. Any metal from the precursor by itself grows at this compound face's rates, though it would soon cover the face, so such growth may be false. The precursor's carbon has no sink in the model's main runs, so any that stays shuts the face, and limits the growth by assumption. A lack of deposition by the precursor alone, or a window's upper end, is therefore no sign that it's stable. In the other limit, if its carbon can also become graphite with no barrier, which may be too easy, the precursor alone first goes on depositing at 250 °C in rev-vdW-DF2. Only bare C atoms and chains become graphite, so any other fragments can jam the face, and delay that by over 100 K. Near or below the simulated amounts of N*, DFT's layers rebuild the face or react, so their saturation is unsure, and a real face may go on reacting.", "rev-vdW-DF2": 323.0, "r²SCAN+rVV10": 348.0, "optB88-vdW": 348.0}, {"member": "Mo₅Si₃(110)", "note": "None up to 923 K in RPBE. Perhaps lower in rev-vdW-DF2, r²SCAN+rVV10 and optB88-vdW. Any metal from the precursor by itself grows at this compound face's rates, though it would soon cover the face, so such growth may be false. The precursor's carbon has no sink in the model's main runs, so any that stays shuts the face, and limits the growth by assumption. A lack of deposition by the precursor alone, or a window's upper end, is therefore no sign that it's stable. In the other limit, if its carbon can also become graphite with no barrier, which may be too easy, the precursor alone first goes on depositing at 475 °C in rev-vdW-DF2. Only bare C atoms and chains become graphite, so any other fragments can jam the face, and delay that by over 100 K. Near or below the simulated amounts of N*, DFT's layers rebuild the face or react, so their saturation is unsure, and a real face may go on reacting.", "rev-vdW-DF2": 323.0, "r²SCAN+rVV10": 323.0, "optB88-vdW": 323.0}, {"member": "hexagonal MoSi₂(10-11)", "note": "None up to 923 K in RPBE. Perhaps lower in rev-vdW-DF2, r²SCAN+rVV10 and optB88-vdW. Any metal from the precursor by itself grows at this compound face's rates, though it would soon cover the face, so such growth may be false. The precursor's carbon has no sink in the model's main runs, so any that stays shuts the face, and limits the growth by assumption. A lack of deposition by the precursor alone, or a window's upper end, is therefore no sign that it's stable. In the other limit, if its carbon can also become graphite with no barrier, which may be too easy, the precursor alone first goes on depositing at 550 °C in rev-vdW-DF2. Only bare C atoms and chains become graphite, so any other fragments can jam the face, and delay that by over 100 K. Near or below the simulated amounts of N*, DFT's layers rebuild the face or react, so their saturation is unsure, and a real face may go on reacting.", "rev-vdW-DF2": 323.0, "r²SCAN+rVV10": 323.0, "optB88-vdW": 323.0}, {"member": "tetragonal MoSi₂(110)", "note": "None up to 923 K in RPBE. Perhaps lower in rev-vdW-DF2, r²SCAN+rVV10 and optB88-vdW. Any metal from the precursor by itself grows at this compound face's rates, though it would soon cover the face, so such growth may be false. The precursor's carbon has no sink in the model's main runs, so any that stays shuts the face, and limits the growth by assumption. A lack of deposition by the precursor alone, or a window's upper end, is therefore no sign that it's stable. In the other limit, if its carbon can also become graphite with no barrier, which may be too easy, the precursor alone first goes on depositing at 400 °C in rev-vdW-DF2. Only bare C atoms and chains become graphite, so any other fragments can jam the face, and delay that by over 100 K. Near or below the simulated amounts of N*, DFT's layers rebuild the face or react, so their saturation is unsure, and a real face may go on reacting.", "rev-vdW-DF2": 323.0, "r²SCAN+rVV10": 323.0, "optB88-vdW": 323.0}, {"member": "tetragonal MoSi₂(112)", "note": "None up to 923 K in rev-vdW-DF2, r²SCAN+rVV10, optB88-vdW and RPBE. Any metal from the precursor by itself grows at this compound face's rates, though it would soon cover the face, so such growth may be false. The precursor's carbon has no sink in the model's main runs, so any that stays shuts the face, and limits the growth by assumption. A lack of deposition by the precursor alone, or a window's upper end, is therefore no sign that it's stable. In the other limit, if its carbon can also become graphite with no barrier, which may be too easy, the precursor alone first goes on depositing at 500 °C in rev-vdW-DF2. Only bare C atoms and chains become graphite, so any other fragments can jam the face, and delay that by over 100 K. Near or below the simulated amounts of N*, DFT's layers rebuild the face or react, so their saturation is unsure, and a real face may go on reacting."}], "agreement": {"margin": 25.0, "all methods": {"on_each_member's_sign": {"agree": 4, "disagree": 0}, "on_each_pair's_order": {"agree": 0, "disagree": 0, "too_close_to_tell": 6}}, "r²SCAN+rVV10 against rev-vdW-DF2": {"on_each_member's_sign": {"agree": 4, "disagree": 0}, "on_each_pair's_order": {"agree": 0, "disagree": 0, "too_close_to_tell": 6}, "mean_difference": 6.25, "mean_absolute_difference_as_percent_of_the_mean_size": 1.9, "mean_absolute_difference_in_changes_between_members_as_percent_of_their_mean_size": null}, "optB88-vdW against rev-vdW-DF2": {"on_each_member's_sign": {"agree": 4, "disagree": 0}, "on_each_pair's_order": {"agree": 0, "disagree": 0, "too_close_to_tell": 6}, "mean_difference": 6.25, "mean_absolute_difference_as_percent_of_the_mean_size": 1.9, "mean_absolute_difference_in_changes_between_members_as_percent_of_their_mean_size": null}}}, {"quantity": "the lowest temperature at which the precursor by itself goes on depositing if its carbon can also become graphite with no barrier, in K", "methods_and_checks": ["Our own mean-field simulations of thermal ALD on one face of the film, every 25 °C from 50 to 650 °C, with rate constants from plane-wave DFT: rev-vdW-DF2's structures and vibrations, and each functional's single points. Doses are 10 Pa of the precursor for 2 s and 100 Pa of each co-reactant for 10 s. optB88-vdW is close kin to rev-vdW-DF2, and RPBE has no dispersion, which can give a molecule a false barrier to landing. The model has only the film's own surface and buries free carbon only where a quantity says so, so it can miss the decomposition that ends a real window. It assumes that by-products never return, so that an uphill cycle can run, that a dose of Si or B limits itself, and that just one layer of a compound film can react in a cycle, and mixes freely. It also assumes that H and a co-reactant's own species don't crowd the precursor's, though in DFT's layers they do. Many windows rest on that, so a note gives rev-vdW-DF2's value with shared crowding where it differs. Each cycle has its own list of steps, whose choice can change a carbon-bearing precursor's growth hundreds of times, and decide whether there is any. A full layer can jam, since a step's products need their whole size in it, which can give a false lack of growth. Growth can be very sensitive to those sizes: making one residue 7% smaller cut one cycle's a hundredfold, and giving fragments that differ only in H their own sizes, in place of one, moved some onsets by over 200 K, in several functionals alike. Growth counts as the film's where it's near its composition, the precursor doesn't go on depositing with its residues, and no one foreign solid stays favoured, with over one atom a nm² of its foreign elements on the face, through all the doses (in unlimited growth, the precursor's) of the last cycle, or of most of the last ones where they swing. One usually is after some dose, so a real film may be impure. Growth doesn't count as self-limited where a longer dose of the precursor, or of a co-reactant with Al or Zn, was found to raise the deposit steeply, to several layers. All four functionals put every checked deposition from a halide, a carbonyl or RuO4 too far uphill, by about half of its enthalpy's mean size, so a lack of growth, or etching, may be false even where they agree. This model missed our pass mark against published processes (70% of each outcome right, and temperatures within 50 K, better than guessing their median and 75% in order). So did an earlier version, whose cases guided its changes. It ran at its own doses, on flat faces, and is fitted to no case, but wasn't built blind to any. Growth counted, self-limited or not, at any temperature that the paper tried, unless one foreign solid stayed favoured. The figures are rev-vdW-DF2's. Its new cases are too few for a pass. Of 6 processes that grew the metal, it grew it in 3, but all of those are just old cases with one more dose. In 6 that grew an oxide or a nitride, it grew no metal, but nothing else either. For 7 precursors, its temperatures of decomposition were a mean 219 K from the published ones (42% of the absolute temperature; +162 K with its sign), or 120 K (23%; +40 K) if their carbon can become graphite, against 85 K for guessing their median. Many of the published ones are only upper bounds, and one is disputed. On the old cases, which are no test of the changes, it grew the metal in 19 of the 24 that did (RPBE in 4, and rev-vdW-DF2 in 2 if every adsorbate crowds every other), and wrongly in 3 of the 11 that didn't. It was off by 78 K (16%; +58 K) in 18 lowest reported temperatures of growth, against 47 K for guessing, and by 267 K (50%; +255 K) in 8 of decomposition, or 126 K (24%; +37 K) with graphite, against 86 K. Temperatures outside 50 to 650 °C count as those ends, and without graphite 9 of the 15 precursors didn't decompose below 650 °C. Most of the processes that grew the metal burn the ligands of Ru, Rh or Ir, and none confirms the model's growth from a chloride, or of a silicide or an aluminide. The model also missed our pass mark on published processes for Co, Cu, Ni, Pt, W and four nitrides, with no silicide or aluminide among them. They were listed beforehand, but the model was then changed after runs on closely related cycles, and a few weren't calculated. In rev-vdW-DF2 it grew the metal in 13 of 15 that did (7 if every adsorbate crowds every other, and 4 in RPBE), though two of those were only a Cu precursor's own decomposition. The count stayed at 13 until more of nitrogen's steps were added, which made it 14, but that came after these results had been seen, so the gain is no test. It grew the metal in just 2 of 12 more that had been set aside as poorer tests. It grew a conducting nitride in 2 of 10 that did, and only from 450 °C. Of 28 that gave an oxide, another nitride or nothing, it wrongly grew the conductor in 11 (4 with that crowding), and nothing in 14. With O₂ or O₃ as the only co-reactant, all 12 processes of Co, Cu, Ni and W really gave oxides, but it gave the metal in 7. It was off by a mean 122 K (23% of the absolute temperature; +89 K with its sign) in 11 lowest reported temperatures of growth, most of all on the nitrides, against 79 K for guessing their median. In 11 temperatures of decomposition, many only bounds and none on Cu or Ni, it was off by 264 K (51%; +264 K), or 135 K (26%; +84 K) with graphite, against 66 K. Those figures count as 650 °C the 2 that didn't grow below that, and the 7 that didn't decompose (1 with graphite)."], "members": [{"member": "Mo₃Si(110)", "note": "No temperature can be given in RPBE. Any metal from the precursor by itself grows at this compound face's rates, though it would soon cover the face, so such growth may be false. The precursor's carbon has no sink in the model's main runs, so any that stays shuts the face, and limits the growth by assumption. A lack of deposition by the precursor alone, or a window's upper end, is therefore no sign that it's stable. In the other limit, if its carbon can also become graphite with no barrier, which may be too easy, the precursor alone first goes on depositing at 250 °C in rev-vdW-DF2. Only bare C atoms and chains become graphite, so any other fragments can jam the face, and delay that by over 100 K. Near or below the simulated amounts of N*, DFT's layers rebuild the face or react, so their saturation is unsure, and a real face may go on reacting.", "rev-vdW-DF2": 523.0, "optB88-vdW": 573.0}, {"member": "Mo₅Si₃(110)", "note": "No temperature can be given in RPBE. Any metal from the precursor by itself grows at this compound face's rates, though it would soon cover the face, so such growth may be false. The precursor's carbon has no sink in the model's main runs, so any that stays shuts the face, and limits the growth by assumption. A lack of deposition by the precursor alone, or a window's upper end, is therefore no sign that it's stable. In the other limit, if its carbon can also become graphite with no barrier, which may be too easy, the precursor alone first goes on depositing at 475 °C in rev-vdW-DF2. Only bare C atoms and chains become graphite, so any other fragments can jam the face, and delay that by over 100 K. Near or below the simulated amounts of N*, DFT's layers rebuild the face or react, so their saturation is unsure, and a real face may go on reacting.", "rev-vdW-DF2": 748.0, "optB88-vdW": 798.0}, {"member": "hexagonal MoSi₂(10-11)", "note": "No temperature can be given in RPBE. Any metal from the precursor by itself grows at this compound face's rates, though it would soon cover the face, so such growth may be false. The precursor's carbon has no sink in the model's main runs, so any that stays shuts the face, and limits the growth by assumption. A lack of deposition by the precursor alone, or a window's upper end, is therefore no sign that it's stable. In the other limit, if its carbon can also become graphite with no barrier, which may be too easy, the precursor alone first goes on depositing at 550 °C in rev-vdW-DF2. Only bare C atoms and chains become graphite, so any other fragments can jam the face, and delay that by over 100 K. Near or below the simulated amounts of N*, DFT's layers rebuild the face or react, so their saturation is unsure, and a real face may go on reacting.", "r²SCAN+rVV10": 923.0}, {"member": "tetragonal MoSi₂(110)", "note": "No temperature can be given in RPBE. Any metal from the precursor by itself grows at this compound face's rates, though it would soon cover the face, so such growth may be false. The precursor's carbon has no sink in the model's main runs, so any that stays shuts the face, and limits the growth by assumption. A lack of deposition by the precursor alone, or a window's upper end, is therefore no sign that it's stable. In the other limit, if its carbon can also become graphite with no barrier, which may be too easy, the precursor alone first goes on depositing at 400 °C in rev-vdW-DF2. Only bare C atoms and chains become graphite, so any other fragments can jam the face, and delay that by over 100 K. Near or below the simulated amounts of N*, DFT's layers rebuild the face or react, so their saturation is unsure, and a real face may go on reacting.", "rev-vdW-DF2": 673.0, "r²SCAN+rVV10": 873.0, "optB88-vdW": 673.0}, {"member": "tetragonal MoSi₂(112)", "note": "No temperature can be given in RPBE. With shared crowding, 573 K. Any metal from the precursor by itself grows at this compound face's rates, though it would soon cover the face, so such growth may be false. The precursor's carbon has no sink in the model's main runs, so any that stays shuts the face, and limits the growth by assumption. A lack of deposition by the precursor alone, or a window's upper end, is therefore no sign that it's stable. In the other limit, if its carbon can also become graphite with no barrier, which may be too easy, the precursor alone first goes on depositing at 500 °C in rev-vdW-DF2. Only bare C atoms and chains become graphite, so any other fragments can jam the face, and delay that by over 100 K. Near or below the simulated amounts of N*, DFT's layers rebuild the face or react, so their saturation is unsure, and a real face may go on reacting.", "rev-vdW-DF2": 773.0, "r²SCAN+rVV10": 523.0, "optB88-vdW": 798.0}]}, {"quantity": "the width of the film's window of self-limited growth up to 400 °C, in K (25 for each temperature in it)", "methods_and_checks": ["Our own mean-field simulations of thermal ALD on one face of the film, every 25 °C from 50 to 650 °C, with rate constants from plane-wave DFT: rev-vdW-DF2's structures and vibrations, and each functional's single points. Doses are 10 Pa of the precursor for 2 s and 100 Pa of each co-reactant for 10 s. optB88-vdW is close kin to rev-vdW-DF2, and RPBE has no dispersion, which can give a molecule a false barrier to landing. The model has only the film's own surface and buries free carbon only where a quantity says so, so it can miss the decomposition that ends a real window. It assumes that by-products never return, so that an uphill cycle can run, that a dose of Si or B limits itself, and that just one layer of a compound film can react in a cycle, and mixes freely. It also assumes that H and a co-reactant's own species don't crowd the precursor's, though in DFT's layers they do. Many windows rest on that, so a note gives rev-vdW-DF2's value with shared crowding where it differs. Each cycle has its own list of steps, whose choice can change a carbon-bearing precursor's growth hundreds of times, and decide whether there is any. A full layer can jam, since a step's products need their whole size in it, which can give a false lack of growth. Growth can be very sensitive to those sizes: making one residue 7% smaller cut one cycle's a hundredfold, and giving fragments that differ only in H their own sizes, in place of one, moved some onsets by over 200 K, in several functionals alike. Growth counts as the film's where it's near its composition, the precursor doesn't go on depositing with its residues, and no one foreign solid stays favoured, with over one atom a nm² of its foreign elements on the face, through all the doses (in unlimited growth, the precursor's) of the last cycle, or of most of the last ones where they swing. One usually is after some dose, so a real film may be impure. Growth doesn't count as self-limited where a longer dose of the precursor, or of a co-reactant with Al or Zn, was found to raise the deposit steeply, to several layers. All four functionals put every checked deposition from a halide, a carbonyl or RuO4 too far uphill, by about half of its enthalpy's mean size, so a lack of growth, or etching, may be false even where they agree. This model missed our pass mark against published processes (70% of each outcome right, and temperatures within 50 K, better than guessing their median and 75% in order). So did an earlier version, whose cases guided its changes. It ran at its own doses, on flat faces, and is fitted to no case, but wasn't built blind to any. Growth counted, self-limited or not, at any temperature that the paper tried, unless one foreign solid stayed favoured. The figures are rev-vdW-DF2's. Its new cases are too few for a pass. Of 6 processes that grew the metal, it grew it in 3, but all of those are just old cases with one more dose. In 6 that grew an oxide or a nitride, it grew no metal, but nothing else either. For 7 precursors, its temperatures of decomposition were a mean 219 K from the published ones (42% of the absolute temperature; +162 K with its sign), or 120 K (23%; +40 K) if their carbon can become graphite, against 85 K for guessing their median. Many of the published ones are only upper bounds, and one is disputed. On the old cases, which are no test of the changes, it grew the metal in 19 of the 24 that did (RPBE in 4, and rev-vdW-DF2 in 2 if every adsorbate crowds every other), and wrongly in 3 of the 11 that didn't. It was off by 78 K (16%; +58 K) in 18 lowest reported temperatures of growth, against 47 K for guessing, and by 267 K (50%; +255 K) in 8 of decomposition, or 126 K (24%; +37 K) with graphite, against 86 K. Temperatures outside 50 to 650 °C count as those ends, and without graphite 9 of the 15 precursors didn't decompose below 650 °C. Most of the processes that grew the metal burn the ligands of Ru, Rh or Ir, and none confirms the model's growth from a chloride, or of a silicide or an aluminide. The model also missed our pass mark on published processes for Co, Cu, Ni, Pt, W and four nitrides, with no silicide or aluminide among them. They were listed beforehand, but the model was then changed after runs on closely related cycles, and a few weren't calculated. In rev-vdW-DF2 it grew the metal in 13 of 15 that did (7 if every adsorbate crowds every other, and 4 in RPBE), though two of those were only a Cu precursor's own decomposition. The count stayed at 13 until more of nitrogen's steps were added, which made it 14, but that came after these results had been seen, so the gain is no test. It grew the metal in just 2 of 12 more that had been set aside as poorer tests. It grew a conducting nitride in 2 of 10 that did, and only from 450 °C. Of 28 that gave an oxide, another nitride or nothing, it wrongly grew the conductor in 11 (4 with that crowding), and nothing in 14. With O₂ or O₃ as the only co-reactant, all 12 processes of Co, Cu, Ni and W really gave oxides, but it gave the metal in 7. It was off by a mean 122 K (23% of the absolute temperature; +89 K with its sign) in 11 lowest reported temperatures of growth, most of all on the nitrides, against 79 K for guessing their median. In 11 temperatures of decomposition, many only bounds and none on Cu or Ni, it was off by 264 K (51%; +264 K), or 135 K (26%; +84 K) with graphite, against 66 K. Those figures count as 650 °C the 2 that didn't grow below that, and the 7 that didn't decompose (1 with graphite)."], "members": [{"member": "Mo₃Si(110)", "note": "Any metal from the precursor by itself grows at this compound face's rates, though it would soon cover the face, so such growth may be false. The precursor's carbon has no sink in the model's main runs, so any that stays shuts the face, and limits the growth by assumption. A lack of deposition by the precursor alone, or a window's upper end, is therefore no sign that it's stable. In the other limit, if its carbon can also become graphite with no barrier, which may be too easy, the precursor alone first goes on depositing at 250 °C in rev-vdW-DF2. Only bare C atoms and chains become graphite, so any other fragments can jam the face, and delay that by over 100 K. Near or below the simulated amounts of N*, DFT's layers rebuild the face or react, so their saturation is unsure, and a real face may go on reacting.", "rev-vdW-DF2": 0.0, "r²SCAN+rVV10": 0.0, "optB88-vdW": 0.0, "RPBE": 0.0}, {"member": "Mo₅Si₃(110)", "note": "Any metal from the precursor by itself grows at this compound face's rates, though it would soon cover the face, so such growth may be false. The precursor's carbon has no sink in the model's main runs, so any that stays shuts the face, and limits the growth by assumption. A lack of deposition by the precursor alone, or a window's upper end, is therefore no sign that it's stable. In the other limit, if its carbon can also become graphite with no barrier, which may be too easy, the precursor alone first goes on depositing at 475 °C in rev-vdW-DF2. Only bare C atoms and chains become graphite, so any other fragments can jam the face, and delay that by over 100 K. Near or below the simulated amounts of N*, DFT's layers rebuild the face or react, so their saturation is unsure, and a real face may go on reacting.", "rev-vdW-DF2": 0.0, "r²SCAN+rVV10": 0.0, "optB88-vdW": 0.0, "RPBE": 0.0}, {"member": "hexagonal MoSi₂(10-11)", "note": "Any metal from the precursor by itself grows at this compound face's rates, though it would soon cover the face, so such growth may be false. The precursor's carbon has no sink in the model's main runs, so any that stays shuts the face, and limits the growth by assumption. A lack of deposition by the precursor alone, or a window's upper end, is therefore no sign that it's stable. In the other limit, if its carbon can also become graphite with no barrier, which may be too easy, the precursor alone first goes on depositing at 550 °C in rev-vdW-DF2. Only bare C atoms and chains become graphite, so any other fragments can jam the face, and delay that by over 100 K. Near or below the simulated amounts of Cl* and N*, DFT's layers rebuild the face or react, so their saturation is unsure, and a real face may go on reacting.", "rev-vdW-DF2": 0.0, "r²SCAN+rVV10": 0.0, "optB88-vdW": 0.0, "RPBE": 0.0}, {"member": "tetragonal MoSi₂(110)", "note": "Any metal from the precursor by itself grows at this compound face's rates, though it would soon cover the face, so such growth may be false. The precursor's carbon has no sink in the model's main runs, so any that stays shuts the face, and limits the growth by assumption. A lack of deposition by the precursor alone, or a window's upper end, is therefore no sign that it's stable. In the other limit, if its carbon can also become graphite with no barrier, which may be too easy, the precursor alone first goes on depositing at 400 °C in rev-vdW-DF2. Only bare C atoms and chains become graphite, so any other fragments can jam the face, and delay that by over 100 K. Near or below the simulated amounts of N*, DFT's layers rebuild the face or react, so their saturation is unsure, and a real face may go on reacting.", "rev-vdW-DF2": 0.0, "r²SCAN+rVV10": 0.0, "optB88-vdW": 0.0, "RPBE": 0.0}, {"member": "tetragonal MoSi₂(112)", "note": "Any metal from the precursor by itself grows at this compound face's rates, though it would soon cover the face, so such growth may be false. The precursor's carbon has no sink in the model's main runs, so any that stays shuts the face, and limits the growth by assumption. A lack of deposition by the precursor alone, or a window's upper end, is therefore no sign that it's stable. In the other limit, if its carbon can also become graphite with no barrier, which may be too easy, the precursor alone first goes on depositing at 500 °C in rev-vdW-DF2. Only bare C atoms and chains become graphite, so any other fragments can jam the face, and delay that by over 100 K. Near or below the simulated amounts of N* and Si*, DFT's layers rebuild the face or react, so their saturation is unsure, and a real face may go on reacting.", "rev-vdW-DF2": 0.0, "r²SCAN+rVV10": 0.0, "optB88-vdW": 0.0, "RPBE": 0.0}], "agreement": {"margin": 25.0, "all methods but RPBE": {"on_each_member's_sign": {"agree": 0, "disagree": 0, "too_close_to_tell": 5}, "on_each_pair's_order": {"agree": 0, "disagree": 0, "too_close_to_tell": 10}}, "all methods": {"on_each_member's_sign": {"agree": 0, "disagree": 0, "too_close_to_tell": 5}, "on_each_pair's_order": {"agree": 0, "disagree": 0, "too_close_to_tell": 10}}, "r²SCAN+rVV10 against rev-vdW-DF2": {"on_each_member's_sign": {"agree": 0, "disagree": 0, "too_close_to_tell": 5}, "on_each_pair's_order": {"agree": 0, "disagree": 0, "too_close_to_tell": 10}, "mean_difference": 0.0, "mean_absolute_difference_as_percent_of_the_mean_size": null, "mean_absolute_difference_in_changes_between_members_as_percent_of_their_mean_size": null}, "optB88-vdW against rev-vdW-DF2": {"on_each_member's_sign": {"agree": 0, "disagree": 0, "too_close_to_tell": 5}, "on_each_pair's_order": {"agree": 0, "disagree": 0, "too_close_to_tell": 10}, "mean_difference": 0.0, "mean_absolute_difference_as_percent_of_the_mean_size": null, "mean_absolute_difference_in_changes_between_members_as_percent_of_their_mean_size": null}, "RPBE against rev-vdW-DF2": {"on_each_member's_sign": {"agree": 0, "disagree": 0, "too_close_to_tell": 5}, "on_each_pair's_order": {"agree": 0, "disagree": 0, "too_close_to_tell": 10}, "mean_difference": 0.0, "mean_absolute_difference_as_percent_of_the_mean_size": null, "mean_absolute_difference_in_changes_between_members_as_percent_of_their_mean_size": null}}}]}